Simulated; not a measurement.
{"formula": "La3MnInS7", "space_group": "P6_3", "property": "magnetic ground state among collinear orders", "method": {"name": "r²SCAN", "program": "dft", "known_error": "On insulators without a U in our tests, it told rightly whether a magnet has a net moment or is an antiferromagnet in 124 of 135, missed measured ordered moments by 0.4 μB on average, and gave an order to 9 of 22 that really have none. Its competing phases and elements may have used one too. Put on one zero, their energies agreed within 0.13 meV per atom in nine of ten, but about one magnetic run in fifty ended in another state."}, "notes": ["The moments are spins alone, and a site's is that within a sphere whose radius is about 0.4 of its atom's shortest bond."], "caution": "Some of these results are doubtful; see the notes after them.", "values": {"magnetic_order": "antiferromagnetic", "kind_of_order_is_decided_in_this_method": true, "net_moment_μB_per_formula_unit": 0.0, "site_moments_μB": {"Mn": [4.26, -4.26]}, "list_of_orders": [{"order": "the ground state's order (spins opposed in all of the Mn–Mn pairs at 3.19 Å and none at 10.22 Å)", "energy_meV_per_magnetic_atom": -66}, {"order": "spins opposed in all of the Mn–Mn pairs at 3.19 Å and 2/3 at 10.22 Å", "energy_meV_per_magnetic_atom": -66}, {"order": "spins opposed in half of the Mn–Mn pairs at 3.19 Å and none at 10.22 Å", "energy_meV_per_magnetic_atom": -35}, {"order": "spins opposed in half of the Mn–Mn pairs at 3.19 Å and 2/3 at 10.22 Å", "energy_meV_per_magnetic_atom": -35}, {"order": "parallel spins", "energy_meV_per_magnetic_atom": 0}]}, "structure": {"cell": {"a": 10.237, "c": 6.33}, "sites": [["La", "6c", 0.1473, 0.375, 0], ["Mn", "2a", 0, 0, 0.3006], ["In", "2b", "1/3", "2/3", 0.4268], ["S", "2b", "1/3", "2/3", 0.8064], ["S", "6c", 0.0846, 0.5711, 0.2591], ["S", "6c", 0.095, 0.2321, 0.5672]], "relaxed_in": "r²SCAN", "starting_structure": "a guess, made by putting other elements into another crystal's structure, and relaxing or resizing it with learned potentials"}, "ground_state": {"method": "r²SCAN", "program": "dft", "energy_above_hull_meV_per_atom": 0}, "notes_on_the_results": {"notes": ["By their coarse meshes of k-points, the list's energies can be several meV off.", "Spins are opposed in all of the Mn–Mn pairs at 3.17 Å. The spins form alternating (001) layers, 3.2 Å apart.", "This is the lowest state found from six collinear starts. The list's distances and energies, per Mn, are from rougher runs with fewer k-points, on the structure relaxed from parallel spins. With the two compared states relaxed and with the full k-points, this state lies 70 meV per Mn below parallel spins. The list leaves out further states, from −0.3 up.", "Without a U, the gap in r²SCAN of a compound with moments on an open d shell can be several times too narrow."]}}